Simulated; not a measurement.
{"material": "Fm-3m ScN(100) on P6₃mc AlN(10-10)", "family": "junctions of semiconductors and insulators", "design": {"substrate": "AlN", "film": "ScN", "fit": 1}, "method": "One abrupt interface between two stoichiometric slabs in vacuum, at 0 K, with the film strained to the substrate. Indices are on the axes of each space group's standard setting. Each crystal was relaxed beforehand in r²SCAN+rVV10 in VASP. The learned potential PET-MAD ranked its faces and endings, and with D3 chose the arrangement, and but for magnetic metals and some other magnets set the film's thinning and inner displacements and each slab's far face, which DFT holds as they are. r²SCAN+rVV10 in our DFT code (PAW, 480 eV, dipole correction) relaxed up to 6 Å on each side of the interface, and the same atoms of each slab alone, for up to three pairs of endings. The values are those of the pair with the highest work of separation less the cost of its two cuts, which is the potential's less what the bare slabs gain in DFT. Band edges are those of the unstrained bulk crystals in HSE06, plus any spin–orbit shift from r²SCAN in VASP, lined up by the atoms' potentials in each slab's middle, and followed to the interface along any field there.", "check_against_measurements": {"summary": "The valence offsets were compared with published measurements on 103 pairs, whatever face was measured, and the conduction offsets on 40, many of them derived from measured gaps. They were 0.91 and 0.93 eV off (root mean square). Half of the valence offsets were within 0.38 eV, but 19 missed by over 1 eV, and the worst by 3.9 eV. Sorted afterwards, those with a face that is said to be made neutral by a partly filled plane, or with a warning of a field, did no better than predicting no change, and those with a gap of over 6 eV were about 1.2 eV off. The work and the dipole are unchecked. About a fifth of the library was added after this comparison: most of its magnets, ordered alloys and semimetals, every crystal of over 24 atoms, and those with Pr, Nd or a noble gas.", "properties": {"valence offset": {"bar": "missed, with a mean error in a change of 0.92 eV, against a bar of 0.35 and 1.76 for predicting no change", "least_change_taken_as_resolved": "0.95 eV"}, "conduction offset": {"bar": "missed, with a mean error in a change of 0.70 eV, against a bar of 0.35 and 1.42 for predicting no change", "least_change_taken_as_resolved": "0.95 eV"}}}, "known_limit": "Our DFT code often warns that a k-mesh, which is shifted off Γ, lacks the crystal's symmetry. For 107 bulk crystals with that warning, the HSE06 gaps were within 0.1 eV of VASP's. Its effect on the slabs is untested.", "warnings": ["Nothing tests how far the two crystals would react in time, or whether this interface could be grown. Other faces, endings or oxygen contents can give very different values."], "substrate": {"formula": "AlN", "space_group": "P6_3mc", "lattice_lengths_A": [3.102, 3.102, 4.972], "face": "(10-10)", "cells_in_the_ending": 1, "outer_planes_before_relaxing": "AlN, AlN at 0.9 Å, AlN at 2.7 Å", "on_the_relaxed_bare_face": "each element's outermost atom lies at a depth of 0.0 Å for N and 0.2 Å for Al", "hse06_gap_eV": 5.64, "r2scan_rvv10_gap_without_spin_orbit_coupling_eV": 4.88, "spin_orbit_coupling_included": false, "bare_ionisation_energy_eV": 6.85, "bare_electron_affinity_eV": 1.21}, "film": {"formula": "ScN", "space_group": "Fm-3m", "lattice_lengths_A": [4.503, 4.503, 4.503], "face": "(100)", "cells_in_the_ending": 1, "outer_planes_before_relaxing": "ScN, ScN at 2.3 Å", "on_the_relaxed_bare_face": "each element's outermost atom lies at a depth of 0.0 Å for N and 0.0 Å for Sc", "note": "The lattice lengths are the unstrained crystal's, and the bare levels the strained film's.", "hse06_gap_eV": 0.92, "r2scan_rvv10_gap_without_spin_orbit_coupling_eV": 0.32, "spin_orbit_coupling_included": false, "bare_ionisation_energy_eV": 4.3, "bare_electron_affinity_eV": 3.37}, "fit": "3 cells of ScN(100) on 2 of AlN(10-10), with [011] along [1-210], in 30.8 Å² and 116 atoms; the film is strained by +4.1% and −2.6% in the plane and −0.1% along its normal", "values": {"valence_offset_eV": 1.85, "conduction_offset_eV": -2.87, "work_of_separation_J_per_m2": 1.81, "shortest_distance_across_A": 1.98, "interface_dipole_eV": -0.7, "alignment": "straddling (type I), with the lower conduction edge in ScN and the higher valence edge in ScN"}, "standard_errors": {}, "definitions": {"valence_offset_eV": "The film's valence edge less the substrate's.", "conduction_offset_eV": "The film's conduction edge less the substrate's.", "work_of_separation_J_per_m2": "The energy to part the interface into two relaxed slabs, with the film still strained.", "shortest_distance_across_A": "The shortest distance between an atom of the substrate and one of the film.", "interface_dipole_eV": "How far joining raises the film's levels against the substrate's, from where a common vacuum level puts them."}, "search": ["the learned potential PET-MAD, with D3's dispersion, relaxed 32 placings, and has a work of separation of 2.05 J/m² for this one", "AlN ends, before relaxing and in one cell of its face, in AlN, AlN at 0.9 Å, AlN at 2.7 Å", "ScN ends, before relaxing and in one cell of its face, in ScN, ScN at 2.3 Å"], "other_endings": [], "bonding": "shortest distance across 1.98 Å (N–Al, the film's atom first); contacts within 1.17 times their covalent radii and 0.7 Å of both atoms' shortest: N–Al 6.5 per nm² at 1.98–2.00 Å, Sc–N 13.0 per nm² at 2.56–2.58 Å, Sc–Al 6.5 per nm² at 2.91–3.02 Å", "structure": {"cell_A": [[3.102, 0.0, 0.0], [0.0, 9.944, 0.0], [0.0, 0.0, 53.76]], "symbols": "Al N Al N Al N Al N Al N Al N Al N Al N Al N Al N Al N Al N Al N Al N Al N Al N Al N Al N Al N Al N Al N Al N Al N Al N Al N Al N Al N Al N Sc N Sc N Sc N Sc N Sc N Sc N Sc N Sc N Sc N Sc N Sc N Sc N Sc N Sc N Sc N Sc N Sc N Sc N Sc N Sc N Sc N Sc N Sc N Sc N Sc N Sc N Sc N Sc N Sc N Sc N", "substrate_atoms": 56, "positions_from_the_learned_potential_A": [[3.1, 4.84, 7.56], [3.1, 3.09, 7.36], [1.55, 2.5, 8.13], [1.55, 0.6, 8.19], [1.55, 4.95, 10.04], [1.55, 3.06, 10.0], [3.1, 2.49, 10.88], [3.1, 0.59, 10.89], [3.1, 4.96, 12.68], [3.1, 3.07, 12.68], [1.55, 2.48, 13.58], [1.55, 0.58, 13.58], [1.55, 4.96, 15.37], [1.55, 3.07, 15.37], [0.0, 2.48, 16.26], [0.0, 0.58, 16.26], [3.1, 4.96, 18.05], [3.1, 3.07, 18.05], [1.55, 2.48, 18.95], [1.55, 0.58, 18.95], [1.55, 4.97, 20.7], [1.55, 3.06, 20.73], [0.0, 2.42, 21.59], [0.0, 0.53, 21.65], [0.0, 4.92, 23.23], [0.0, 3.1, 23.32], [1.55, 2.71, 24.24], [1.55, 0.85, 24.27], [3.1, 9.81, 7.56], [3.1, 8.06, 7.36], [1.55, 7.48, 8.13], [1.55, 5.58, 8.19], [1.55, 9.92, 10.04], [1.55, 8.04, 10.0], [3.1, 7.46, 10.88], [3.1, 5.56, 10.89], [3.1, 9.94, 12.68], [3.1, 8.04, 12.68], [1.55, 7.45, 13.58], [1.55, 5.55, 13.58], [1.55, 9.94, 15.37], [1.55, 8.04, 15.37], [0.0, 7.45, 16.26], [0.0, 5.55, 16.26], [3.1, 9.94, 18.05], [3.1, 8.04, 18.05], [1.55, 7.45, 18.95], [1.55, 5.55, 18.95], [1.55, 9.93, 20.75], [1.55, 8.04, 20.79], [0.0, 7.49, 21.69], [0.0, 5.61, 21.55], [0.0, 0.09, 23.51], [0.0, 8.01, 23.67], [1.55, 7.15, 24.4], [1.55, 5.32, 24.18], [1.55, 6.52, 46.37], [0.0, 8.17, 46.4], [0.01, 8.17, 44.21], [1.55, 6.52, 44.23], [1.55, 6.52, 42.0], [0.0, 8.17, 42.0], [0.0, 8.17, 39.75], [1.55, 6.52, 39.75], [1.55, 6.52, 37.5], [0.0, 8.17, 37.5], [0.0, 8.17, 35.25], [1.55, 6.52, 35.25], [1.55, 6.52, 33.01], [0.0, 8.17, 33.01], [0.0, 8.15, 30.82], [1.55, 6.48, 30.79], [1.55, 6.49, 28.56], [0.0, 8.14, 28.68], [0.01, 8.27, 26.62], [1.56, 6.76, 26.35], [1.55, 3.2, 46.37], [0.0, 4.86, 46.4], [0.01, 4.86, 44.21], [1.55, 3.2, 44.23], [1.55, 3.2, 42.0], [0.0, 4.86, 42.0], [0.0, 4.86, 39.75], [1.55, 3.2, 39.75], [1.55, 3.2, 37.5], [0.0, 4.86, 37.5], [0.0, 4.86, 35.25], [1.55, 3.2, 35.25], [1.55, 3.2, 33.01], [0.0, 4.86, 33.01], [0.0, 4.84, 30.77], [1.55, 3.22, 30.76], [1.55, 3.19, 28.43], [3.1, 4.86, 28.4], [3.09, 4.89, 26.15], [1.56, 3.14, 26.17], [1.55, 9.83, 46.37], [0.0, 1.54, 46.4], [0.01, 1.55, 44.21], [1.55, 9.83, 44.23], [1.55, 9.83, 42.0], [0.0, 1.55, 42.0], [0.0, 1.55, 39.75], [1.55, 9.83, 39.75], [1.55, 9.83, 37.5], [0.0, 1.55, 37.5], [0.0, 1.55, 35.25], [1.55, 9.83, 35.25], [1.55, 9.83, 33.01], [0.0, 1.55, 33.01], [0.0, 1.59, 30.8], [1.55, 9.85, 30.85], [1.56, 9.88, 28.7], [0.0, 1.57, 28.56], [0.01, 1.29, 26.28], [1.56, 9.74, 26.66]], "relaxed_positions_A": [[3.1, 4.84, 7.56], [3.1, 3.09, 7.36], [1.55, 2.5, 8.13], [1.55, 0.6, 8.19], [1.55, 4.95, 10.04], [1.55, 3.06, 10.0], [3.1, 2.49, 10.88], [3.1, 0.59, 10.89], [3.1, 4.96, 12.68], [3.1, 3.07, 12.68], [1.55, 2.48, 13.58], [1.55, 0.58, 13.58], [1.55, 4.96, 15.37], [1.55, 3.07, 15.37], [0.0, 2.48, 16.26], [0.0, 0.58, 16.26], [3.1, 4.96, 18.05], [3.1, 3.07, 18.05], [1.55, 2.48, 18.95], [1.55, 0.58, 18.95], [1.55, 4.97, 20.7], [1.55, 3.06, 20.73], [0.0, 2.43, 21.61], [0.0, 0.54, 21.66], [0.0, 4.93, 23.24], [0.0, 3.1, 23.34], [1.55, 2.7, 24.26], [1.55, 0.84, 24.29], [3.1, 9.81, 7.56], [3.1, 8.06, 7.36], [1.55, 7.48, 8.13], [1.55, 5.58, 8.19], [1.55, 9.92, 10.04], [1.55, 8.04, 10.0], [3.1, 7.46, 10.88], [3.1, 5.56, 10.89], [3.1, 9.94, 12.68], [3.1, 8.04, 12.68], [1.55, 7.45, 13.58], [1.55, 5.55, 13.58], [1.55, 9.94, 15.37], [1.55, 8.04, 15.37], [0.0, 7.45, 16.26], [0.0, 5.55, 16.26], [3.1, 9.94, 18.05], [3.1, 8.04, 18.05], [1.55, 7.45, 18.95], [1.55, 5.55, 18.95], [1.55, 9.93, 20.75], [1.55, 8.04, 20.78], [0.0, 7.49, 21.7], [0.0, 5.61, 21.55], [0.0, 0.08, 23.52], [0.0, 8.02, 23.65], [1.55, 7.16, 24.41], [1.55, 5.34, 24.17], [1.55, 6.51, 46.44], [0.0, 8.17, 46.47], [0.01, 8.17, 44.28], [1.55, 6.51, 44.29], [1.55, 6.51, 42.06], [0.0, 8.17, 42.06], [0.0, 8.17, 39.82], [1.55, 6.51, 39.82], [1.55, 6.51, 37.57], [0.0, 8.17, 37.57], [0.0, 8.17, 35.32], [1.55, 6.51, 35.32], [1.55, 6.51, 33.07], [0.0, 8.17, 33.07], [0.0, 8.15, 30.86], [1.55, 6.47, 30.83], [1.55, 6.48, 28.6], [0.0, 8.13, 28.72], [0.0, 8.26, 26.65], [1.55, 6.75, 26.36], [1.55, 3.2, 46.44], [0.0, 4.85, 46.47], [0.01, 4.86, 44.28], [1.55, 3.2, 44.29], [1.55, 3.2, 42.06], [0.0, 4.85, 42.06], [0.0, 4.85, 39.82], [1.55, 3.2, 39.82], [1.55, 3.2, 37.57], [0.0, 4.85, 37.57], [0.0, 4.85, 35.32], [1.55, 3.2, 35.32], [1.55, 3.2, 33.07], [0.0, 4.85, 33.07], [0.0, 4.84, 30.82], [1.55, 3.21, 30.81], [1.55, 3.19, 28.45], [3.1, 4.85, 28.44], [3.1, 4.89, 26.15], [1.55, 3.14, 26.19], [1.55, 9.82, 46.44], [0.0, 1.54, 46.47], [0.01, 1.54, 44.28], [1.55, 9.82, 44.29], [1.55, 9.83, 42.06], [0.0, 1.54, 42.06], [0.0, 1.54, 39.82], [1.55, 9.83, 39.82], [1.55, 9.83, 37.57], [0.0, 1.54, 37.57], [0.0, 1.54, 35.32], [1.55, 9.83, 35.32], [1.55, 9.83, 33.07], [0.0, 1.54, 33.07], [0.0, 1.58, 30.84], [1.55, 9.84, 30.89], [1.55, 9.88, 28.73], [0.0, 1.57, 28.59], [0.0, 1.29, 26.29], [1.55, 9.73, 26.68]], "largest_force_eV_per_A": 0.076}, "run_times": ["structure search with the learned potential PET-MAD and D3 (116 atoms): 124 s on 16 vCPUs (AMD EPYC).", "r²SCAN+rVV10 potentials and edges of a bulk crystal in our DFT code, 2 runs (2 to 4 atoms): 3 to 4 s each on 16 vCPUs (AMD EPYC).", "HSE06 band edges of a bulk crystal in our DFT code, 2 runs (2 to 4 atoms): 4 to 8 s each on 16 vCPUs (AMD EPYC, Intel Xeon).", "r²SCAN+rVV10 relaxation of a slab in our DFT code, 3 runs (56 to 116 atoms): 39 to 230 s each on 16 vCPUs (AMD EPYC).", "r²SCAN+rVV10 single point of a slab in our DFT code, 3 runs (56 to 116 atoms): 20 to 70 s each on 16 vCPUs (AMD EPYC)."]}